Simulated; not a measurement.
{"series": "Thermal ALD from Ti(N(CH3)2)4 and AlH3(N(CH3)3)", "what_changes": "the film or its face", "about": "These values are gathered from the members' own records, and the series may have further members that aren't given here. A pair of members is compared in the methods that have both. The methods disagree on it if two put it in opposite orders, each by more than any stated margin, and it's otherwise too close to tell if one is within that margin. Signs are counted likewise. A percentage is null where the mean size is within the margin. Agreement between methods doesn't show that they're right.", "quantities": [{"quantity": "the lowest temperature at which one dose of the precursor by itself leaves a C atom a nm² in broken ligands, in K", "methods_and_checks": ["Our own mean-field simulations of thermal ALD on one face of the film, every 25 °C from 50 to 650 °C, with rate constants from plane-wave DFT: rev-vdW-DF2's structures and vibrations, and each functional's single points. Doses are 10 Pa of the precursor for 2 s and 100 Pa of each co-reactant for 10 s. optB88-vdW is close kin to rev-vdW-DF2, and RPBE has no dispersion, which can give a molecule a false barrier to landing. The model has only the film's own surface and buries free carbon only where a quantity says so, so it can miss the decomposition that ends a real window. It assumes that by-products never return, so that an uphill cycle can run, that a dose of Si or B limits itself, and that just one layer of a compound film can react in a cycle, and mixes freely. It also assumes that H and a co-reactant's own species don't crowd the precursor's, though in DFT's layers they do. Many windows rest on that, so a note gives rev-vdW-DF2's value with shared crowding where it differs. Each cycle has its own list of steps, whose choice can change a carbon-bearing precursor's growth hundreds of times, and decide whether there is any. A full layer can jam, since a step's products need their whole size in it, which can give a false lack of growth. Growth can be very sensitive to those sizes: making one residue 7% smaller cut one cycle's a hundredfold, and giving fragments that differ only in H their own sizes, in place of one, moved some onsets by over 200 K, in several functionals alike. Growth counts as the film's where it's near its composition, the precursor doesn't go on depositing with its residues, and no one foreign solid stays favoured, with over one atom a nm² of its foreign elements on the face, through all the doses (in unlimited growth, the precursor's) of the last cycle, or of most of the last ones where they swing. One usually is after some dose, so a real film may be impure. Growth doesn't count as self-limited where a longer dose of the precursor, or of a co-reactant with Al or Zn, was found to raise the deposit steeply, to several layers. All four functionals put every checked deposition from a halide, a carbonyl or RuO4 too far uphill, by about half of its enthalpy's mean size, so a lack of growth, or etching, may be false even where they agree. This model missed our pass mark against published processes (70% of each outcome right, and temperatures within 50 K, better than guessing their median and 75% in order). So did an earlier version, whose cases guided its changes. It ran at its own doses, on flat faces, and is fitted to no case, but wasn't built blind to any. Growth counted, self-limited or not, at any temperature that the paper tried, unless one foreign solid stayed favoured. The figures are rev-vdW-DF2's. Its new cases are too few for a pass. Of 6 processes that grew the metal, it grew it in 3, but all of those are just old cases with one more dose. In 6 that grew an oxide or a nitride, it grew no metal, but nothing else either. For 7 precursors, its temperatures of decomposition were a mean 219 K from the published ones (42% of the absolute temperature; +162 K with its sign), or 120 K (23%; +40 K) if their carbon can become graphite, against 85 K for guessing their median. Many of the published ones are only upper bounds, and one is disputed. On the old cases, which are no test of the changes, it grew the metal in 19 of the 24 that did (RPBE in 4, and rev-vdW-DF2 in 2 if every adsorbate crowds every other), and wrongly in 3 of the 11 that didn't. It was off by 78 K (16%; +58 K) in 18 lowest reported temperatures of growth, against 47 K for guessing, and by 267 K (50%; +255 K) in 8 of decomposition, or 126 K (24%; +37 K) with graphite, against 86 K. Temperatures outside 50 to 650 °C count as those ends, and without graphite 9 of the 15 precursors didn't decompose below 650 °C. Most of the processes that grew the metal burn the ligands of Ru, Rh or Ir, and none confirms the model's growth from a chloride, or of a silicide or an aluminide. The model also missed our pass mark on published processes for Co, Cu, Ni, Pt, W and four nitrides, with no silicide or aluminide among them. They were listed beforehand, but the model was then changed after runs on closely related cycles, and a few weren't calculated. In rev-vdW-DF2 it grew the metal in 13 of 15 that did (7 if every adsorbate crowds every other, and 4 in RPBE), though two of those were only a Cu precursor's own decomposition. The count stayed at 13 until more of nitrogen's steps were added, which made it 14, but that came after these results had been seen, so the gain is no test. It grew the metal in just 2 of 12 more that had been set aside as poorer tests. It grew a conducting nitride in 2 of 10 that did, and only from 450 °C. Of 28 that gave an oxide, another nitride or nothing, it wrongly grew the conductor in 11 (4 with that crowding), and nothing in 14. With O₂ or O₃ as the only co-reactant, all 12 processes of Co, Cu, Ni and W really gave oxides, but it gave the metal in 7. It was off by a mean 122 K (23% of the absolute temperature; +89 K with its sign) in 11 lowest reported temperatures of growth, most of all on the nitrides, against 79 K for guessing their median. In 11 temperatures of decomposition, many only bounds and none on Cu or Ni, it was off by 264 K (51%; +264 K), or 135 K (26%; +84 K) with graphite, against 66 K. Those figures count as 650 °C the 2 that didn't grow below that, and the 7 that didn't decompose (1 with graphite)."], "members": [{"member": "Al₃Ti(110)", "note": "None up to 923 K in RPBE. The precursor's carbon has no sink in the model's main runs, so any that stays shuts the face, and limits the growth by assumption. A lack of deposition by the precursor alone, or a window's upper end, is therefore no sign that it's stable. In the other limit, if its carbon can also become graphite with no barrier, which may be too easy, the precursor alone first goes on depositing at 625 °C in rev-vdW-DF2. Only bare C atoms and chains become graphite, so any other fragments can jam the face, and delay that by over 100 K. Near or below the simulated amounts of C* and N*, DFT's layers rebuild the face or react, so their saturation is unsure, and a real face may go on reacting.", "rev-vdW-DF2": 373.0, "r²SCAN+rVV10": 398.0, "optB88-vdW": 373.0}, {"member": "γ-TiAl(110)", "note": "None up to 923 K in RPBE. The precursor's carbon has no sink in the model's main runs, so any that stays shuts the face, and limits the growth by assumption. A lack of deposition by the precursor alone, or a window's upper end, is therefore no sign that it's stable. In the other limit, if its carbon can also become graphite with no barrier, which may be too easy, the precursor alone still stops up to 650 °C in rev-vdW-DF2. Other residues, or fragments that don't reach bare C, can still shut the face, so that is no sign of stability either. Near or below the simulated amounts of C*, CN* and N*, DFT's layers rebuild the face or react, so their saturation is unsure, and a real face may go on reacting.", "rev-vdW-DF2": 373.0, "r²SCAN+rVV10": 398.0, "optB88-vdW": 373.0}], "agreement": {"margin": 25.0, "all methods": {"on_each_member's_sign": {"agree": 2, "disagree": 0}, "on_each_pair's_order": {"agree": 0, "disagree": 0, "too_close_to_tell": 1}}, "r²SCAN+rVV10 against rev-vdW-DF2": {"on_each_member's_sign": {"agree": 2, "disagree": 0}, "on_each_pair's_order": {"agree": 0, "disagree": 0, "too_close_to_tell": 1}, "mean_difference": 25.0, "mean_absolute_difference_as_percent_of_the_mean_size": 6.7, "mean_absolute_difference_in_changes_between_members_as_percent_of_their_mean_size": null}, "optB88-vdW against rev-vdW-DF2": {"on_each_member's_sign": {"agree": 2, "disagree": 0}, "on_each_pair's_order": {"agree": 0, "disagree": 0, "too_close_to_tell": 1}, "mean_difference": 0.0, "mean_absolute_difference_as_percent_of_the_mean_size": 0.0, "mean_absolute_difference_in_changes_between_members_as_percent_of_their_mean_size": null}}}, {"quantity": "the width of the film's window of self-limited growth up to 400 °C, in K (25 for each temperature in it)", "methods_and_checks": ["Our own mean-field simulations of thermal ALD on one face of the film, every 25 °C from 50 to 650 °C, with rate constants from plane-wave DFT: rev-vdW-DF2's structures and vibrations, and each functional's single points. Doses are 10 Pa of the precursor for 2 s and 100 Pa of each co-reactant for 10 s. optB88-vdW is close kin to rev-vdW-DF2, and RPBE has no dispersion, which can give a molecule a false barrier to landing. The model has only the film's own surface and buries free carbon only where a quantity says so, so it can miss the decomposition that ends a real window. It assumes that by-products never return, so that an uphill cycle can run, that a dose of Si or B limits itself, and that just one layer of a compound film can react in a cycle, and mixes freely. It also assumes that H and a co-reactant's own species don't crowd the precursor's, though in DFT's layers they do. Many windows rest on that, so a note gives rev-vdW-DF2's value with shared crowding where it differs. Each cycle has its own list of steps, whose choice can change a carbon-bearing precursor's growth hundreds of times, and decide whether there is any. A full layer can jam, since a step's products need their whole size in it, which can give a false lack of growth. Growth can be very sensitive to those sizes: making one residue 7% smaller cut one cycle's a hundredfold, and giving fragments that differ only in H their own sizes, in place of one, moved some onsets by over 200 K, in several functionals alike. Growth counts as the film's where it's near its composition, the precursor doesn't go on depositing with its residues, and no one foreign solid stays favoured, with over one atom a nm² of its foreign elements on the face, through all the doses (in unlimited growth, the precursor's) of the last cycle, or of most of the last ones where they swing. One usually is after some dose, so a real film may be impure. Growth doesn't count as self-limited where a longer dose of the precursor, or of a co-reactant with Al or Zn, was found to raise the deposit steeply, to several layers. All four functionals put every checked deposition from a halide, a carbonyl or RuO4 too far uphill, by about half of its enthalpy's mean size, so a lack of growth, or etching, may be false even where they agree. This model missed our pass mark against published processes (70% of each outcome right, and temperatures within 50 K, better than guessing their median and 75% in order). So did an earlier version, whose cases guided its changes. It ran at its own doses, on flat faces, and is fitted to no case, but wasn't built blind to any. Growth counted, self-limited or not, at any temperature that the paper tried, unless one foreign solid stayed favoured. The figures are rev-vdW-DF2's. Its new cases are too few for a pass. Of 6 processes that grew the metal, it grew it in 3, but all of those are just old cases with one more dose. In 6 that grew an oxide or a nitride, it grew no metal, but nothing else either. For 7 precursors, its temperatures of decomposition were a mean 219 K from the published ones (42% of the absolute temperature; +162 K with its sign), or 120 K (23%; +40 K) if their carbon can become graphite, against 85 K for guessing their median. Many of the published ones are only upper bounds, and one is disputed. On the old cases, which are no test of the changes, it grew the metal in 19 of the 24 that did (RPBE in 4, and rev-vdW-DF2 in 2 if every adsorbate crowds every other), and wrongly in 3 of the 11 that didn't. It was off by 78 K (16%; +58 K) in 18 lowest reported temperatures of growth, against 47 K for guessing, and by 267 K (50%; +255 K) in 8 of decomposition, or 126 K (24%; +37 K) with graphite, against 86 K. Temperatures outside 50 to 650 °C count as those ends, and without graphite 9 of the 15 precursors didn't decompose below 650 °C. Most of the processes that grew the metal burn the ligands of Ru, Rh or Ir, and none confirms the model's growth from a chloride, or of a silicide or an aluminide. The model also missed our pass mark on published processes for Co, Cu, Ni, Pt, W and four nitrides, with no silicide or aluminide among them. They were listed beforehand, but the model was then changed after runs on closely related cycles, and a few weren't calculated. In rev-vdW-DF2 it grew the metal in 13 of 15 that did (7 if every adsorbate crowds every other, and 4 in RPBE), though two of those were only a Cu precursor's own decomposition. The count stayed at 13 until more of nitrogen's steps were added, which made it 14, but that came after these results had been seen, so the gain is no test. It grew the metal in just 2 of 12 more that had been set aside as poorer tests. It grew a conducting nitride in 2 of 10 that did, and only from 450 °C. Of 28 that gave an oxide, another nitride or nothing, it wrongly grew the conductor in 11 (4 with that crowding), and nothing in 14. With O₂ or O₃ as the only co-reactant, all 12 processes of Co, Cu, Ni and W really gave oxides, but it gave the metal in 7. It was off by a mean 122 K (23% of the absolute temperature; +89 K with its sign) in 11 lowest reported temperatures of growth, most of all on the nitrides, against 79 K for guessing their median. In 11 temperatures of decomposition, many only bounds and none on Cu or Ni, it was off by 264 K (51%; +264 K), or 135 K (26%; +84 K) with graphite, against 66 K. Those figures count as 650 °C the 2 that didn't grow below that, and the 7 that didn't decompose (1 with graphite)."], "members": [{"member": "Al₃Ti(110)", "note": "The precursor's carbon has no sink in the model's main runs, so any that stays shuts the face, and limits the growth by assumption. A lack of deposition by the precursor alone, or a window's upper end, is therefore no sign that it's stable. In the other limit, if its carbon can also become graphite with no barrier, which may be too easy, the precursor alone first goes on depositing at 625 °C in rev-vdW-DF2. Only bare C atoms and chains become graphite, so any other fragments can jam the face, and delay that by over 100 K. At 400 °C in rev-vdW-DF2 the cycles don't settle, but swing, and their mean is given. Such swings need the model's uniform layer, and may not be real. Near or below the simulated amounts of C* and N*, DFT's layers rebuild the face or react, so their saturation is unsure, and a real face may go on reacting.", "rev-vdW-DF2": 0.0, "r²SCAN+rVV10": 0.0, "optB88-vdW": 0.0, "RPBE": 0.0}, {"member": "γ-TiAl(110)", "note": "The precursor's carbon has no sink in the model's main runs, so any that stays shuts the face, and limits the growth by assumption. A lack of deposition by the precursor alone, or a window's upper end, is therefore no sign that it's stable. In the other limit, if its carbon can also become graphite with no barrier, which may be too easy, the precursor alone still stops up to 650 °C in rev-vdW-DF2. Other residues, or fragments that don't reach bare C, can still shut the face, so that is no sign of stability either. No calculated solid limits how fast AlH3 can leave, so that volatility is assumed. Near or below the simulated amounts of C*, CN* and N*, DFT's layers rebuild the face or react, so their saturation is unsure, and a real face may go on reacting.", "rev-vdW-DF2": 0.0, "r²SCAN+rVV10": 0.0, "optB88-vdW": 0.0, "RPBE": 0.0}], "agreement": {"margin": 25.0, "all methods but RPBE": {"on_each_member's_sign": {"agree": 0, "disagree": 0, "too_close_to_tell": 2}, "on_each_pair's_order": {"agree": 0, "disagree": 0, "too_close_to_tell": 1}}, "all methods": {"on_each_member's_sign": {"agree": 0, "disagree": 0, "too_close_to_tell": 2}, "on_each_pair's_order": {"agree": 0, "disagree": 0, "too_close_to_tell": 1}}, "r²SCAN+rVV10 against rev-vdW-DF2": {"on_each_member's_sign": {"agree": 0, "disagree": 0, "too_close_to_tell": 2}, "on_each_pair's_order": {"agree": 0, "disagree": 0, "too_close_to_tell": 1}, "mean_difference": 0.0, "mean_absolute_difference_as_percent_of_the_mean_size": null, "mean_absolute_difference_in_changes_between_members_as_percent_of_their_mean_size": null}, "optB88-vdW against rev-vdW-DF2": {"on_each_member's_sign": {"agree": 0, "disagree": 0, "too_close_to_tell": 2}, "on_each_pair's_order": {"agree": 0, "disagree": 0, "too_close_to_tell": 1}, "mean_difference": 0.0, "mean_absolute_difference_as_percent_of_the_mean_size": null, "mean_absolute_difference_in_changes_between_members_as_percent_of_their_mean_size": null}, "RPBE against rev-vdW-DF2": {"on_each_member's_sign": {"agree": 0, "disagree": 0, "too_close_to_tell": 2}, "on_each_pair's_order": {"agree": 0, "disagree": 0, "too_close_to_tell": 1}, "mean_difference": 0.0, "mean_absolute_difference_as_percent_of_the_mean_size": null, "mean_absolute_difference_in_changes_between_members_as_percent_of_their_mean_size": null}}}]}